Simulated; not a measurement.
{"material": "P-3m1 Mg₃Nb₆O₁₁(11-20) on P2₁/m HfSe₃(001)", "family": "junctions of semiconductors and insulators", "design": {"substrate": "HfSe3", "film": "Mg3Nb6O11", "fit": 1}, "method": "One abrupt interface between two stoichiometric slabs in vacuum, at 0 K, with the film strained to the substrate. Each crystal was relaxed beforehand in r²SCAN+rVV10 in VASP. The learned potential PET-MAD ranked its faces and endings, and with D3 chose the arrangement, and but for a ferromagnet set the film's thinning and inner displacements and each slab's far face, which DFT holds as they are. r²SCAN+rVV10 in our DFT code (PAW, 480 eV, dipole correction) relaxed up to 6 Å on each side of the interface, and the same atoms of each slab alone, for up to three pairs of endings. The values are those of the pair with the highest work of separation less what its two cuts cost in the potential. Band edges are those of the unstrained bulk crystals in HSE06, plus any spin–orbit shift from r²SCAN in VASP, lined up by the atoms' potentials in each slab's middle, and followed to the interface along any field there.", "check_against_measurements": {"summary": "The valence offsets were compared with published measurements on 103 pairs, whatever face was measured, and the conduction offsets on 40, many of them derived from measured gaps. They were 0.91 and 0.93 eV off (root mean square). Half of the valence offsets were within 0.38 eV, but 19 missed by over 1 eV, and the worst by 3.9 eV. Sorted afterwards, those with a face that is said to be made neutral by a partly filled plane, or with a warning of a field, did no better than predicting no change, and those with a gap of over 6 eV were about 1.2 eV off. The work and the dipole are unchecked. About a fifth of the library was added after this comparison: most of its magnets, ordered alloys and semimetals, every crystal of over 24 atoms, and those with Pr, Nd or a noble gas.", "properties": {"valence offset": {"bar": "missed, with a mean error in a change of 0.92 eV, against a bar of 0.35 and 1.76 for predicting no change", "least_change_taken_as_resolved": "0.95 eV"}, "conduction offset": {"bar": "missed, with a mean error in a change of 0.70 eV, against a bar of 0.35 and 1.42 for predicting no change", "least_change_taken_as_resolved": "0.95 eV"}}}, "warnings": ["Nothing tests whether the two crystals would react, or whether this interface could be grown. Other faces, endings or oxygen contents can give very different values."], "caution": "Some of these results are doubtful; see the notes after them.", "substrate": {"formula": "HfSe3", "space_group": "P2_1/m", "lattice_lengths_A": [5.377, 3.723, 9.495], "face": "(001)", "cells_in_the_ending": 1, "outer_planes_before_relaxing": "Se₂, Hf at 1.6 Å, Se at 2.6 Å", "hse06_gap_eV": 0.83, "spin_orbit_coupling_included": true, "bare_ionisation_energy_eV": 5.65, "bare_electron_affinity_eV": 4.82}, "film": {"formula": "Mg3Nb6O11", "space_group": "P-3m1", "lattice_lengths_A": [6.031, 6.031, 7.445], "face": "(11-20)", "cells_in_the_ending": 1, "outer_planes_before_relaxing": "Nb₂O₃, Mg₃Nb₂O₅ at 1.5 Å, Nb₄O₆ at 3.0 Å", "hse06_gap_eV": 1.18, "spin_orbit_coupling_included": true, "bare_ionisation_energy_eV": 4.18, "bare_electron_affinity_eV": 3.0}, "fit": "1 cell of Mg₃Nb₆O₁₁(11-20) on 4 of HfSe₃(001), with [0001] along [010], in 80.1 Å² and 256 atoms; the film is strained by +2.9% and +0.0% in the plane and −1.2% along its normal", "values": {"valence_offset_eV": 0.38, "conduction_offset_eV": 0.74, "work_of_separation_J_per_m2": 1.27, "shortest_distance_across_A": 2.52, "interface_dipole_eV": -1.08, "alignment": "staggered (type II), with the lower conduction edge in HfSe₃ and the higher valence edge in Mg₃Nb₆O₁₁"}, "standard_errors": {"work_of_separation_J_per_m2": 0.06, "valence_offset_eV": 0.3, "conduction_offset_eV": 0.3, "interface_dipole_eV": 0.33, "shortest_distance_across_A": 0.05}, "definitions": {"valence_offset_eV": "The film's valence edge less the substrate's.", "conduction_offset_eV": "The film's conduction edge less the substrate's.", "work_of_separation_J_per_m2": "The energy to part the interface into two relaxed slabs, with the film still strained.", "shortest_distance_across_A": "The shortest distance between an atom of the substrate and one of the film.", "interface_dipole_eV": "How far joining raises the film's levels against the substrate's, from where a common vacuum level puts them.", "standard_errors": "Rough allowances for tied endings, a field in a slab or charge in r²SCAN's bands. They aren't statistical, and leave out the method's own error."}, "search": ["the learned potential PET-MAD, with D3's dispersion, relaxed 32 placings of 2 pairs of endings, and has a work of separation of 1.42 J/m² for this one", "HfSe₃ ends, before relaxing and in one cell of its face, in Se₂, Hf at 1.6 Å, Se at 2.6 Å", "Mg₃Nb₆O₁₁ ends, before relaxing and in one cell of its face, in Nb₂O₃, Mg₃Nb₂O₅ at 1.5 Å, Nb₄O₆ at 3.0 Å"], "other_endings": ["in the same DFT with Mg₃Nb₆O₁₁ ending in Nb₂O₃, Mg₃Nb₂O₅ at 1.6 Å, which ranks 0.15 J/m² behind: valence offset −0.08 eV, conduction offset +0.28 eV, dipole −1.74 eV and work of separation 1.16 J/m²", "another pair of endings ties with the first, in this ranking or in the potential's alone, so its values could have come first"], "bonding": "shortest distance across 2.52 Å (Nb–Se, the film's atom first); contacts within 1.17 times their covalent radii and 0.7 Å of both atoms' shortest: Nb–Se 8.7 per nm² at 2.52–2.86 Å, Mg–Se 1.2 per nm² at 3.03 Å", "structure": {"cell_A": [[7.446, 0.0, 0.0], [0.0, 10.753, 0.0], [0.0, 0.0, 64.0]], "symbols": "Se Se Hf Se Se Hf Se Se Se Se Hf Se Se Hf Se Se Se Se Hf Se Se Hf Se Se Se Se Hf Se Se Hf Se Se Se Se Hf Se Se Hf Se Se Se Se Hf Se Se Hf Se Se Se Se Hf Se Se Hf Se Se Se Se Hf Se Se Hf Se Se Se Se Hf Se Se Hf Se Se Se Se Hf Se Se Hf Se Se Se Se Hf Se Se Hf Se Se Se Se Hf Se Se Hf Se Se O O O Nb Nb Mg Mg Mg Nb Nb O O O O O Nb Nb O O O O O O Nb Nb Mg Mg Mg Nb Nb O O O O O Nb Nb O O O O O O Nb Nb Mg Mg Mg Nb Nb O O O O O Nb Nb O O O O O O Nb Nb Mg Mg Mg Nb Nb O O O O O Nb Nb O O O O O O Nb Nb Mg Mg Mg Nb Nb O O O O O Nb Nb O O O O O O Nb Nb Mg Mg Mg Nb Nb O O O O O Nb Nb O O O O O O Nb Nb Mg Mg Mg Nb Nb O O O O O Nb Nb O O O O O O Nb Nb Mg Mg Mg Nb Nb O O O O O Nb Nb O O O", "substrate_atoms": 96, "positions_from_the_learned_potential_A": [[0.93, 5.16, 6.59], [0.92, 2.14, 6.61], [2.79, 0.96, 8.21], [2.79, 3.65, 9.2], [0.93, 0.96, 10.18], [0.93, 3.65, 11.17], [2.79, 2.45, 12.77], [2.79, 4.82, 12.8], [0.93, 1.01, 16.01], [0.93, 3.38, 16.04], [2.79, 2.18, 17.64], [2.79, 4.88, 18.62], [0.93, 2.18, 19.6], [0.93, 4.88, 20.58], [2.79, 3.68, 22.18], [2.79, 0.67, 22.21], [0.93, 2.24, 25.42], [0.93, 4.61, 25.46], [2.79, 3.42, 27.05], [2.75, 0.69, 28.04], [0.93, 3.4, 29.0], [0.9, 0.6, 30.02], [2.82, 4.85, 31.8], [2.76, 1.96, 31.29], [0.93, 10.54, 6.59], [0.92, 7.52, 6.61], [2.79, 6.34, 8.21], [2.79, 9.03, 9.2], [0.93, 6.33, 10.18], [0.93, 9.02, 11.17], [2.79, 7.83, 12.77], [2.79, 10.19, 12.8], [0.93, 6.39, 16.01], [0.93, 8.75, 16.04], [2.79, 7.56, 17.64], [2.79, 10.25, 18.62], [0.93, 7.56, 19.6], [0.93, 10.25, 20.58], [2.79, 9.06, 22.18], [2.79, 6.05, 22.21], [0.93, 7.62, 25.42], [0.93, 9.99, 25.46], [2.79, 8.79, 27.05], [2.84, 6.09, 28.07], [0.94, 8.74, 29.01], [0.98, 6.05, 30.03], [1.12, 9.84, 32.11], [2.84, 7.25, 31.65], [4.66, 5.16, 6.59], [4.65, 2.14, 6.61], [6.51, 0.96, 8.21], [6.52, 3.65, 9.2], [4.65, 0.96, 10.18], [4.65, 3.65, 11.17], [6.52, 2.45, 12.77], [6.52, 4.82, 12.8], [4.65, 1.01, 16.01], [4.65, 3.38, 16.04], [6.52, 2.18, 17.64], [6.52, 4.88, 18.62], [4.65, 2.18, 19.6], [4.65, 4.88, 20.58], [6.52, 3.68, 22.18], [6.52, 0.67, 22.21], [4.65, 2.24, 25.42], [4.65, 4.61, 25.46], [6.52, 3.42, 27.05], [6.49, 0.69, 28.06], [4.66, 3.41, 28.98], [4.59, 0.61, 29.97], [6.59, 4.87, 31.56], [6.38, 1.93, 31.36], [4.66, 10.54, 6.59], [4.65, 7.52, 6.61], [6.51, 6.34, 8.21], [6.52, 9.03, 9.2], [4.65, 6.33, 10.18], [4.65, 9.02, 11.17], [6.52, 7.83, 12.77], [6.52, 10.19, 12.8], [4.65, 6.39, 16.01], [4.65, 8.75, 16.04], [6.52, 7.56, 17.64], [6.52, 10.25, 18.62], [4.65, 7.56, 19.6], [4.65, 10.25, 20.58], [6.52, 9.06, 22.18], [6.52, 6.05, 22.21], [4.65, 7.62, 25.42], [4.65, 9.99, 25.46], [6.52, 8.79, 27.05], [6.54, 6.11, 28.06], [4.66, 8.76, 29.08], [4.71, 6.05, 30.08], [4.94, 9.94, 32.4], [6.63, 7.24, 31.68], [5.45, 8.94, 57.41], [2.99, 5.84, 57.11], [0.44, 7.38, 57.17], [6.72, 5.84, 57.09], [4.28, 7.4, 57.17], [1.75, 6.64, 55.75], [1.34, 3.21, 55.46], [2.27, 10.01, 55.5], [4.25, 4.99, 55.8], [6.61, 8.35, 55.93], [3.2, 3.2, 55.73], [0.4, 10.04, 55.66], [5.52, 1.27, 55.64], [0.46, 4.87, 55.81], [3.03, 8.27, 55.81], [4.38, 7.47, 54.42], [6.6, 5.81, 54.43], [0.46, 7.42, 54.4], [3.07, 5.82, 54.35], [5.49, 3.93, 54.31], [5.49, 9.32, 54.34], [3.06, 0.46, 54.23], [0.49, 2.04, 54.21], [6.63, 0.41, 54.3], [4.39, 2.09, 54.31], [1.77, 1.25, 52.8], [1.15, 8.44, 52.83], [2.35, 4.8, 52.77], [4.37, 10.39, 52.81], [6.61, 2.89, 52.81], [3.15, 8.48, 52.86], [0.38, 4.79, 52.86], [5.51, 6.65, 52.83], [0.51, 10.35, 52.79], [3.02, 2.92, 52.82], [4.34, 2.09, 51.43], [6.63, 0.43, 51.43], [0.48, 2.08, 51.41], [3.06, 0.45, 51.41], [5.49, 9.33, 51.33], [5.49, 3.95, 51.33], [3.06, 5.82, 51.25], [0.47, 7.45, 51.25], [6.63, 5.81, 51.24], [4.35, 7.46, 51.24], [1.77, 6.64, 49.85], [1.19, 3.08, 49.84], [2.34, 10.19, 49.85], [4.36, 5.01, 49.84], [6.62, 8.26, 49.85], [3.17, 3.11, 49.85], [0.37, 10.17, 49.85], [5.49, 1.26, 49.84], [0.49, 4.97, 49.84], [3.05, 8.31, 49.85], [4.34, 7.47, 48.46], [6.63, 5.81, 48.45], [0.48, 7.45, 48.44], [3.06, 5.82, 48.44], [5.49, 3.95, 48.35], [5.49, 9.32, 48.36], [3.06, 0.44, 48.28], [0.47, 2.08, 48.28], [6.63, 0.43, 48.26], [4.35, 2.08, 48.26], [1.77, 1.26, 46.87], [1.19, 8.46, 46.87], [2.34, 4.82, 46.87], [4.36, 10.39, 46.86], [6.62, 2.88, 46.87], [3.17, 8.48, 46.87], [0.37, 4.8, 46.87], [5.49, 6.64, 46.87], [0.49, 10.35, 46.86], [3.05, 2.93, 46.87], [4.34, 2.09, 45.48], [6.63, 0.43, 45.47], [0.48, 2.08, 45.46], [3.06, 0.45, 45.46], [5.49, 9.33, 45.37], [5.49, 3.95, 45.38], [3.06, 5.82, 45.3], [0.47, 7.45, 45.3], [6.63, 5.81, 45.28], [4.35, 7.46, 45.28], [1.77, 6.64, 43.89], [1.19, 3.08, 43.89], [2.34, 10.19, 43.89], [4.36, 5.01, 43.89], [6.62, 8.26, 43.89], [3.17, 3.11, 43.89], [0.37, 10.17, 43.89], [5.49, 1.26, 43.89], [0.49, 4.97, 43.89], [3.05, 8.31, 43.89], [4.34, 7.47, 42.5], [6.63, 5.81, 42.49], [0.48, 7.45, 42.48], [3.06, 5.82, 42.48], [5.49, 3.95, 42.39], [5.49, 9.32, 42.4], [3.06, 0.44, 42.32], [0.47, 2.08, 42.32], [6.63, 0.43, 42.3], [4.35, 2.08, 42.3], [1.77, 1.26, 40.91], [1.19, 8.46, 40.91], [2.34, 4.82, 40.91], [4.36, 10.39, 40.91], [6.62, 2.88, 40.91], [3.17, 8.48, 40.91], [0.37, 4.8, 40.91], [5.49, 6.64, 40.91], [0.49, 10.35, 40.91], [3.05, 2.93, 40.91], [4.34, 2.09, 39.52], [6.63, 0.43, 39.52], [0.48, 2.08, 39.5], [3.06, 0.45, 39.5], [5.49, 9.33, 39.42], [5.49, 3.95, 39.42], [3.06, 5.82, 39.34], [0.47, 7.45, 39.34], [6.63, 5.81, 39.32], [4.35, 7.46, 39.32], [1.78, 6.63, 37.89], [1.17, 3.12, 37.95], [2.34, 10.15, 37.96], [4.37, 5.01, 37.93], [6.63, 8.26, 37.92], [3.16, 3.11, 37.96], [0.35, 10.16, 37.97], [5.49, 1.26, 37.96], [0.51, 5.0, 37.98], [3.04, 8.27, 37.96], [4.35, 7.46, 36.42], [6.67, 5.78, 36.42], [0.48, 7.46, 36.46], [3.09, 5.8, 36.46], [5.52, 3.94, 36.5], [5.5, 9.31, 36.43], [3.11, 0.47, 36.51], [0.42, 2.05, 36.49], [6.61, 0.43, 36.37], [4.34, 2.1, 36.41], [1.76, 1.35, 35.17], [1.23, 8.57, 34.91], [2.43, 4.69, 34.85], [4.28, 10.34, 34.97], [6.68, 3.0, 34.93], [3.13, 8.57, 35.15], [0.5, 4.66, 35.15], [5.52, 6.63, 35.11], [0.49, 10.37, 35.09], [3.15, 2.87, 34.99], [4.36, 1.9, 33.38], [6.84, 0.42, 33.55], [0.5, 2.08, 33.76], [2.97, 0.57, 33.92], [5.31, 3.58, 33.75]], "relaxed_positions_A": [[0.93, 5.16, 6.59], [0.92, 2.14, 6.61], [2.79, 0.96, 8.21], [2.79, 3.65, 9.2], [0.93, 0.96, 10.18], [0.93, 3.65, 11.17], [2.79, 2.45, 12.77], [2.79, 4.82, 12.8], [0.93, 1.01, 16.01], [0.93, 3.38, 16.04], [2.79, 2.18, 17.64], [2.79, 4.88, 18.62], [0.93, 2.18, 19.6], [0.93, 4.88, 20.58], [2.79, 3.68, 22.18], [2.79, 0.67, 22.21], [0.93, 2.24, 25.42], [0.93, 4.61, 25.46], [2.79, 3.42, 27.05], [2.76, 0.69, 28.04], [0.92, 3.42, 28.99], [0.88, 0.62, 29.99], [2.85, 4.83, 31.73], [2.72, 2.0, 31.28], [0.93, 10.54, 6.59], [0.92, 7.52, 6.61], [2.79, 6.34, 8.21], [2.79, 9.03, 9.2], [0.93, 6.33, 10.18], [0.93, 9.02, 11.17], [2.79, 7.83, 12.77], [2.79, 10.19, 12.8], [0.93, 6.39, 16.01], [0.93, 8.75, 16.04], [2.79, 7.56, 17.64], [2.79, 10.25, 18.62], [0.93, 7.56, 19.6], [0.93, 10.25, 20.58], [2.79, 9.06, 22.18], [2.79, 6.05, 22.21], [0.93, 7.62, 25.42], [0.93, 9.99, 25.46], [2.79, 8.79, 27.05], [2.82, 6.1, 28.08], [0.94, 8.76, 29.01], [0.95, 6.07, 30.06], [1.09, 9.85, 32.11], [2.83, 7.26, 31.7], [4.66, 5.16, 6.59], [4.65, 2.14, 6.61], [6.51, 0.96, 8.21], [6.52, 3.65, 9.2], [4.65, 0.96, 10.18], [4.65, 3.65, 11.17], [6.52, 2.45, 12.77], [6.52, 4.82, 12.8], [4.65, 1.01, 16.01], [4.65, 3.38, 16.04], [6.52, 2.18, 17.64], [6.52, 4.88, 18.62], [4.65, 2.18, 19.6], [4.65, 4.88, 20.58], [6.52, 3.68, 22.18], [6.52, 0.67, 22.21], [4.65, 2.24, 25.42], [4.65, 4.61, 25.46], [6.52, 3.42, 27.05], [6.48, 0.7, 28.04], [4.66, 3.43, 28.98], [4.61, 0.69, 30.02], [6.57, 4.92, 31.68], [6.44, 2.06, 31.38], [4.66, 10.54, 6.59], [4.65, 7.52, 6.61], [6.51, 6.34, 8.21], [6.52, 9.03, 9.2], [4.65, 6.33, 10.18], [4.65, 9.02, 11.17], [6.52, 7.83, 12.77], [6.52, 10.19, 12.8], [4.65, 6.39, 16.01], [4.65, 8.75, 16.04], [6.52, 7.56, 17.64], [6.52, 10.25, 18.62], [4.65, 7.56, 19.6], [4.65, 10.25, 20.58], [6.52, 9.06, 22.18], [6.52, 6.05, 22.21], [4.65, 7.62, 25.42], [4.65, 9.99, 25.46], [6.52, 8.79, 27.05], [6.53, 6.12, 28.07], [4.64, 8.78, 29.05], [4.7, 6.07, 30.07], [5.08, 10.02, 32.25], [6.57, 7.31, 31.61], [5.82, 9.14, 57.36], [3.36, 6.04, 57.06], [0.81, 7.57, 57.11], [7.09, 6.04, 57.04], [4.65, 7.6, 57.11], [2.11, 6.84, 55.7], [1.71, 3.4, 55.41], [2.64, 10.2, 55.45], [4.62, 5.19, 55.75], [6.97, 8.54, 55.87], [3.57, 3.4, 55.68], [0.77, 10.24, 55.6], [5.89, 1.46, 55.59], [0.83, 5.06, 55.75], [3.4, 8.46, 55.75], [4.74, 7.66, 54.36], [6.97, 6.0, 54.38], [0.83, 7.62, 54.35], [3.44, 6.01, 54.3], [5.85, 4.13, 54.25], [5.86, 9.51, 54.29], [3.43, 0.66, 54.18], [0.86, 2.24, 54.16], [7.0, 0.6, 54.25], [4.75, 2.29, 54.26], [2.14, 1.44, 52.74], [1.52, 8.64, 52.77], [2.72, 5.0, 52.72], [4.74, 10.58, 52.75], [6.98, 3.08, 52.76], [3.52, 8.67, 52.81], [0.75, 4.99, 52.81], [5.88, 6.85, 52.78], [0.88, 10.54, 52.74], [3.39, 3.12, 52.77], [4.71, 2.28, 51.38], [7.0, 0.63, 51.38], [0.84, 2.27, 51.36], [3.43, 0.64, 51.36], [5.86, 9.52, 51.28], [5.86, 4.14, 51.28], [3.43, 6.01, 51.2], [0.84, 7.65, 51.2], [7.0, 6.0, 51.18], [4.72, 7.66, 51.19], [2.14, 6.83, 49.79], [1.56, 3.28, 49.79], [2.71, 10.39, 49.79], [4.72, 5.21, 49.79], [6.99, 8.46, 49.79], [3.53, 3.3, 49.79], [0.74, 10.37, 49.8], [5.86, 1.46, 49.79], [0.86, 5.17, 49.79], [3.42, 8.5, 49.79], [4.71, 7.66, 48.4], [7.0, 6.01, 48.4], [0.84, 7.65, 48.38], [3.43, 6.02, 48.38], [5.86, 4.15, 48.3], [5.86, 9.52, 48.3], [3.43, 0.64, 48.22], [0.84, 2.27, 48.22], [7.0, 0.63, 48.21], [4.72, 2.28, 48.21], [2.14, 1.46, 46.82], [1.56, 8.66, 46.81], [2.71, 5.01, 46.81], [4.72, 10.59, 46.81], [6.99, 3.08, 46.81], [3.53, 8.68, 46.81], [0.74, 4.99, 46.82], [5.86, 6.83, 46.81], [0.86, 10.55, 46.81], [3.42, 3.13, 46.82], [4.71, 2.28, 45.43], [7.0, 0.63, 45.42], [0.84, 2.27, 45.4], [3.43, 0.64, 45.4], [5.86, 9.52, 45.32], [5.86, 4.14, 45.33], [3.43, 6.01, 45.24], [0.84, 7.65, 45.24], [7.0, 6.0, 45.23], [4.72, 7.66, 45.23], [2.14, 6.83, 43.84], [1.56, 3.28, 43.84], [2.71, 10.39, 43.84], [4.72, 5.21, 43.83], [6.99, 8.46, 43.84], [3.53, 3.3, 43.84], [0.74, 10.37, 43.84], [5.86, 1.46, 43.83], [0.86, 5.17, 43.83], [3.42, 8.5, 43.84], [4.71, 7.66, 42.45], [7.0, 6.01, 42.44], [0.84, 7.65, 42.43], [3.43, 6.02, 42.43], [5.86, 4.15, 42.34], [5.86, 9.52, 42.35], [3.43, 0.64, 42.27], [0.84, 2.27, 42.27], [7.0, 0.63, 42.25], [4.72, 2.28, 42.25], [2.14, 1.46, 40.86], [1.56, 8.66, 40.86], [2.71, 5.01, 40.86], [4.72, 10.59, 40.85], [6.99, 3.08, 40.86], [3.53, 8.68, 40.86], [0.74, 4.99, 40.86], [5.86, 6.83, 40.86], [0.86, 10.55, 40.85], [3.42, 3.13, 40.86], [4.71, 2.28, 39.47], [7.0, 0.63, 39.46], [0.84, 2.27, 39.45], [3.43, 0.64, 39.45], [5.86, 9.52, 39.36], [5.86, 4.14, 39.37], [3.43, 6.01, 39.29], [0.84, 7.65, 39.29], [7.0, 6.0, 39.27], [4.72, 7.66, 39.27], [2.14, 6.83, 37.85], [1.6, 3.32, 37.94], [2.71, 10.35, 37.92], [4.73, 5.19, 37.89], [6.99, 8.45, 37.89], [3.59, 3.23, 37.77], [0.72, 10.38, 37.89], [5.84, 1.53, 37.86], [0.89, 5.18, 37.91], [3.39, 8.47, 37.93], [4.72, 7.62, 36.42], [6.99, 6.07, 36.44], [0.84, 7.7, 36.42], [3.43, 5.97, 36.42], [5.94, 4.17, 36.49], [5.79, 9.52, 36.46], [3.46, 0.72, 36.43], [0.76, 2.28, 36.45], [6.85, 0.53, 36.38], [4.72, 2.39, 36.11], [2.03, 1.42, 35.15], [1.57, 8.8, 34.91], [2.81, 4.92, 34.85], [4.54, 10.49, 35.0], [7.26, 3.34, 35.05], [3.47, 8.77, 35.13], [0.87, 4.94, 35.03], [5.82, 6.79, 35.03], [0.74, 10.59, 35.07], [3.23, 2.99, 34.83], [4.37, 1.86, 33.23], [7.0, 0.56, 33.48], [0.65, 2.22, 33.76], [3.12, 0.5, 33.85], [5.54, 3.18, 34.2]], "largest_force_eV_per_A": 0.021}, "notes_on_the_results": {"known_limit": "An outer plane is only partly filled on Mg₃Nb₆O₁₁(11-20) (which keeps Nb₂O₃ of a plane of Nb₄O₆). Such a face's bare levels may be far from a real surface's, and so may the line-up where the crystals hardly bond. The comparison with measurements didn't count these among its partly filled polar planes. The crystals have begun to react or mix, which the values include, where atoms have lost at least half of their shortest bonds to their own crystal and are bonded to the other: 2 Se of HfSe₃ (from Se to Nb). Where a line on other endings gives only their values, their warnings weren't printed. Such an ending may have a field, charge in its bands, next to no gap or rearranged atoms, as about half of those in a test of junctions did.", "warnings": ["Alone, the slab of Mg₃Nb₆O₁₁ has states deep in its gap, as a face that isn't fully reconstructed does. Its bare levels, the dipole and the work may therefore be far from a real surface's.", "In r²SCAN's narrower gaps the two crystals' bands overlap, so charge that passes between them may make the offsets too small.", "The interface has rearranged, moving an atom of Se in HfSe₃ by 1.8 Å and an atom of O in Mg₃Nb₆O₁₁ by 1.3 Å. The work includes that, and another search could end elsewhere."]}, "run_times": ["structure search with the learned potential PET-MAD and D3 (256 atoms): 676 s on 16 vCPUs (AMD EPYC).", "r²SCAN+rVV10 potentials and edges of a bulk crystal in our DFT code, 2 runs (8 to 20 atoms): 6 s each on 16 vCPUs (AMD EPYC).", "HSE06 band edges of a bulk crystal in our DFT code, 2 runs (8 to 20 atoms): 12 to 15 s each on 16 vCPUs (AMD EPYC).", "r²SCAN+rVV10 relaxation of a slab in our DFT code, 6 runs (96 to 256 atoms): 257 to 3,950 s each on 16 vCPUs (AMD EPYC, Intel Xeon).", "r²SCAN+rVV10 single point of a slab in our DFT code, 5 runs (96 to 256 atoms): 62 to 745 s each on 16 vCPUs (AMD EPYC, Intel Xeon)."]}